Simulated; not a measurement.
{"material": "P4/mmm TiAlN₂(001) [rock salt (100)] on Pna2₁ CdP₂(100)", "family": "metals on semiconductors and insulators", "design": {"substrate": "CdP2", "film": "TiAlN2", "fit": 1}, "method": "One abrupt interface between two stoichiometric slabs in vacuum, at 0 K, with the film strained to the substrate. Indices are on the axes of each space group's standard setting. Each crystal was relaxed beforehand in r²SCAN+rVV10 in VASP. The learned potential PET-MAD ranked its faces and endings, and with D3 chose the arrangement, and but for magnetic metals and some other magnets set the film's thinning and inner displacements and each slab's far face, which DFT holds as they are. r²SCAN+rVV10 in our DFT code (PAW, 480 eV, dipole correction) relaxed up to 6 Å on each side of the interface, and the same atoms of each slab alone, for up to three pairs of endings. The values are those of the pair with the highest work of separation less the cost of its two cuts, which is the potential's less what the bare slabs gain in DFT. Band edges are those of the unstrained bulk crystals in HSE06, plus any spin–orbit shift from r²SCAN in VASP, lined up by the atoms' potentials in each slab's middle, and followed to the interface along any field there.", "check_against_measurements": {"summary": "The barriers were compared with published measurements on 249 pairs, whatever face was measured and with a pair's two barriers related by its measured gap, and were 0.45 eV off for electrons and 0.53 for holes (root mean square), with the largest misses on wide gaps. Their differences between two substrates under one metal beat predicting none, though for electrons only narrowly without the gaps of over 5 eV, but those between two metals on one substrate didn't: they were 0.44 eV off against 0.38, though 70% of those measured at 0.2 eV or more had the right sign. The works were compared with those of 62 pairs, mostly from liquid drops on ceramics or glass and then raised by 28% (the median by which the solid metals' calculated surface energies exceed their liquids' measured surface tensions), and were 0.76 J/m² too high on average, most of all on nitrides, SiC and diamond, and their differences were worse than predicting none (1.04 against 0.54 J/m²). The dipole is unchecked. Where two metals' barriers were calculated to differ by 0.65 eV or more, the measured difference was typically a third of that, so a ranking of metals is the calculation's, and may not hold in real contacts. The 25 electron barriers that were calculated at 0.6 eV or less, with 1.5 eV or more for holes, were 0.5 eV too low on average. About a fifth of the library was added after this comparison: most of its magnets, ordered alloys and semimetals, every crystal of over 24 atoms, and those with Pr, Nd or a noble gas. Eleven electron barriers with those metals, seven of them Cr's, were then 0.77 eV off, or 0.43 without Cr on BN, which was 2.2 eV too low. Three more were stopped unfinished.", "properties": {"electron barrier": {"bar": "missed, with an error in a change of substrate of 0.63 eV, against a bar of 0.40 and 1.31 for predicting no change", "least_change_taken_as_resolved": "0.65 eV"}, "hole barrier": {"bar": "missed, with an error in a change of substrate of 0.80 eV, against a bar of 0.40 and 1.71 for predicting no change", "least_change_taken_as_resolved": "0.8 eV"}}, "failed": {"a barrier's change between two metals on one substrate": "an error of 0.44 eV, against a bar of 0.40 and 0.38 for predicting no change", "work of separation": "an error in a change of 1.04 J/m², against a bar of 0.45 and 0.54 for predicting no change"}}, "known_limit": "Against measurements of liquid metals on crystals with a gap, this method's works of separation did worse than predicting no change. They are those of ideal, clean faces, and can be many times the measured ones, above all on diamond, SiC and nitrides.", "warnings": ["Under this face, TiAlN₂'s ordered cell has planes with unlike shares of Al and Ti, where a random alloy's are alike. So its bare levels and the values belong to this ordering and ending, and needn't be the alloy's.", "TiAlN₂ is a small ordered cell, which stands for a crystal whose mixed atoms are usually disordered.", "Nothing tests how far the two crystals would react in time, or whether this interface could be grown. Other faces, endings or oxygen contents can give very different values."], "substrate": {"formula": "CdP2", "space_group": "Pna2_1", "lattice_lengths_A": [9.919, 5.402, 5.17], "face": "(100)", "cells_in_the_ending": 1, "outer_planes_before_relaxing": "Cd, P at 0.3 Å, P₂ at 1.5 Å, P at 2.7 Å", "on_the_relaxed_bare_face": "each element's outermost atom lies at a depth of 0.0 Å for P and 0.3 Å for Cd", "hse06_gap_eV": 2.12, "r2scan_rvv10_gap_without_spin_orbit_coupling_eV": 1.6, "spin_orbit_coupling_included": true, "bare_ionisation_energy_eV": 5.06, "bare_electron_affinity_eV": 2.94}, "film": {"formula": "TiAlN2", "space_group": "P4/mmm", "lattice_lengths_A": [2.923, 2.923, 4.207], "face": "(001)", "cells_in_the_ending": 1, "outer_planes_before_relaxing": "TiN, AlN at 2.1 Å", "on_the_relaxed_bare_face": "each element's outermost atom lies at a depth of 0.0 Å for N, 0.0 Å for Ti and 2.1 Å for Al", "note": "The lattice lengths are the unstrained crystal's, and the bare levels the strained film's.", "bare_work_function_eV": 1.69}, "fit": "13 cells of TiAlN₂(001) on 4 of CdP₂(100), with [2-30] along [001], in 111.7 Å² and 252 atoms; the film is strained by +2.5% and −1.9% in the plane and +0.1% along its normal", "values": {"electron_barrier_eV": 0.66, "hole_barrier_eV": 1.45, "work_of_separation_J_per_m2": 1.0, "shortest_distance_across_A": 2.49, "interface_dipole_eV": -1.92}, "standard_errors": {}, "definitions": {"electron_barrier_eV": "The substrate's conduction edge less the Fermi level.", "hole_barrier_eV": "The Fermi level less the substrate's valence edge.", "work_of_separation_J_per_m2": "The energy to part the interface into two relaxed slabs, with the film still strained.", "shortest_distance_across_A": "The shortest distance between an atom of the substrate and one of the film.", "interface_dipole_eV": "How far joining raises the film's levels against the substrate's, from where a common vacuum level puts them."}, "search": ["the learned potential PET-MAD, with D3's dispersion, relaxed 32 placings of 2 pairs of endings, and has a work of separation of 1.05 J/m² for this one", "CdP₂ ends, before relaxing and in one cell of its face, in Cd, P at 0.3 Å, P₂ at 1.5 Å, P at 2.7 Å", "TiAlN₂ ends, before relaxing and in one cell of its face, in TiN, AlN at 2.1 Å", "TiAlN₂'s indices are on its ordered cell's axes, and its (001) is the (100) face of its parent rock salt"], "other_endings": ["in the same DFT with TiAlN₂ ending in AlN, TiN at 2.1 Å, which ranks 0.26 J/m² behind: electron barrier 0.36 eV, hole barrier 1.76 eV, dipole −0.67 eV and work of separation 0.74 J/m², with a bare work function of 2.64 eV for TiAlN₂ and Al–P nearest across (its joined cell's furthest atom, of Al, moved 0.79 Å; less sure, for the start of a reaction or of mixing)"], "bonding": "shortest distance across 2.49 Å (N–Cd, the film's atom first); contacts within 1.17 times their covalent radii and 0.7 Å of both atoms' shortest: N–Cd 0.9 per nm² at 2.49 Å, Ti–P 5.4 per nm² at 2.64–3.04 Å, Ti–Cd 5.4 per nm² at 2.77–3.08 Å", "structure": {"cell_A": [[10.34, 0.0, 0.0], [0.0, 10.805, 0.0], [0.0, 0.0, 44.8]], "symbols": "Cd P P P P Cd Cd P P P P Cd Cd P P P P Cd Cd P P P P Cd Cd P P P P Cd Cd P P P P Cd Cd P P P P Cd Cd P P P P Cd Cd P P P P Cd Cd P P P P Cd Cd P P P P Cd Cd P P P P Cd Cd P P P P Cd Cd P P P P Cd Cd P P P P Cd Cd P P P P Cd Al N Ti N Al N Ti N Al N Ti N Al N Ti N Al N Ti N Al N Ti N Al N Ti N Al N Ti N Al N Ti N Al N Ti N Al N Ti N Al N Ti N Al N Ti N Al N Ti N Al N Ti N Al N Ti N Al N Ti N Al N Ti N Al N Ti N Al N Ti N Al N Ti N Al N Ti N Al N Ti N Al N Ti N Al N Ti N Al N Ti N Al N Ti N Al N Ti N Al N Ti N Al N Ti N Al N Ti N Al N Ti N Al N Ti N Al N Ti N Al N Ti N Al N Ti N Al N Ti N Al N Ti N Al N Ti N", "substrate_atoms": 96, "positions_from_the_learned_potential_A": [[2.79, 0.64, 7.4], [4.52, 2.5, 7.12], [3.41, 3.84, 8.41], [0.71, 1.5, 8.56], [1.79, 3.02, 9.67], [0.01, 4.85, 10.01], [2.59, 2.16, 11.9], [4.38, 0.32, 12.24], [3.36, 4.18, 13.36], [0.77, 1.23, 13.49], [1.79, 5.08, 14.61], [0.0, 3.24, 14.95], [2.59, 0.54, 16.86], [4.38, 2.38, 17.2], [3.36, 3.93, 18.32], [0.77, 1.48, 18.45], [1.79, 3.02, 19.57], [0.0, 4.86, 19.9], [2.51, 2.11, 21.78], [4.32, 0.36, 22.03], [3.28, 4.24, 23.02], [0.85, 1.13, 23.52], [1.99, 4.98, 24.6], [0.03, 3.25, 24.58], [2.79, 6.05, 7.4], [4.52, 7.9, 7.12], [3.41, 9.24, 8.41], [0.71, 6.9, 8.56], [1.79, 8.42, 9.67], [0.01, 10.25, 10.01], [2.59, 7.56, 11.9], [4.38, 5.72, 12.24], [3.36, 9.58, 13.36], [0.77, 6.63, 13.49], [1.79, 10.49, 14.61], [0.0, 8.64, 14.95], [2.59, 5.94, 16.86], [4.38, 7.79, 17.2], [3.36, 9.33, 18.32], [0.77, 6.88, 18.45], [1.79, 8.42, 19.57], [0.0, 10.26, 19.9], [2.48, 7.55, 21.81], [4.33, 5.82, 22.03], [3.36, 9.58, 23.09], [0.85, 6.58, 23.61], [2.16, 10.53, 24.62], [0.16, 8.76, 24.72], [7.96, 0.64, 7.4], [9.69, 2.5, 7.12], [8.58, 3.84, 8.41], [5.88, 1.5, 8.56], [6.96, 3.02, 9.67], [5.18, 4.85, 10.01], [7.76, 2.16, 11.9], [9.55, 0.32, 12.24], [8.53, 4.18, 13.36], [5.94, 1.23, 13.49], [6.96, 5.08, 14.61], [5.17, 3.24, 14.95], [7.76, 0.54, 16.86], [9.55, 2.38, 17.2], [8.53, 3.93, 18.32], [5.94, 1.48, 18.45], [6.96, 3.02, 19.57], [5.17, 4.86, 19.9], [7.88, 2.14, 21.76], [9.61, 0.24, 22.26], [8.43, 4.25, 23.33], [5.97, 1.21, 23.22], [6.82, 5.21, 24.58], [5.13, 3.24, 24.37], [7.96, 6.05, 7.4], [9.69, 7.9, 7.12], [8.58, 9.24, 8.41], [5.88, 6.9, 8.56], [6.96, 8.42, 9.67], [5.18, 10.25, 10.01], [7.76, 7.56, 11.9], [9.55, 5.72, 12.24], [8.53, 9.58, 13.36], [5.94, 6.63, 13.49], [6.96, 10.49, 14.61], [5.17, 8.64, 14.95], [7.76, 5.94, 16.86], [9.55, 7.79, 17.2], [8.53, 9.33, 18.32], [5.94, 6.88, 18.45], [6.96, 8.42, 19.57], [5.17, 10.26, 19.9], [7.84, 7.6, 21.81], [9.61, 5.75, 22.27], [8.47, 9.61, 23.47], [5.95, 6.66, 23.28], [6.96, 10.8, 24.66], [5.17, 8.68, 24.6], [3.19, 3.03, 37.59], [2.79, 5.11, 37.68], [2.79, 5.11, 35.53], [3.19, 3.03, 35.52], [3.19, 3.03, 33.44], [2.79, 5.11, 33.44], [2.79, 5.12, 31.36], [3.19, 3.04, 31.38], [3.19, 3.05, 29.28], [2.8, 5.12, 29.3], [2.77, 5.13, 27.16], [3.17, 3.04, 27.27], [7.16, 3.87, 37.59], [6.76, 5.94, 37.68], [6.77, 5.94, 35.53], [7.16, 3.86, 35.52], [7.16, 3.86, 33.44], [6.77, 5.94, 33.44], [6.76, 5.94, 31.36], [7.16, 3.86, 31.38], [7.15, 3.86, 29.29], [6.76, 5.94, 29.29], [6.79, 5.93, 27.17], [7.17, 3.84, 27.32], [4.78, 5.53, 37.59], [4.38, 7.61, 37.68], [4.38, 7.6, 35.53], [4.78, 5.53, 35.52], [4.78, 5.53, 33.44], [4.38, 7.6, 33.44], [4.38, 7.6, 31.36], [4.78, 5.53, 31.38], [4.78, 5.54, 29.26], [4.38, 7.61, 29.29], [4.38, 7.6, 27.23], [4.77, 5.53, 27.26], [0.8, 4.7, 37.59], [0.4, 6.77, 37.68], [0.4, 6.77, 35.53], [0.8, 4.69, 35.52], [0.8, 4.69, 33.44], [0.4, 6.77, 33.44], [0.4, 6.78, 31.37], [0.8, 4.7, 31.38], [0.82, 4.71, 29.31], [0.4, 6.79, 29.29], [0.41, 6.74, 27.26], [0.79, 4.72, 27.36], [8.76, 6.36, 37.59], [8.35, 8.44, 37.68], [8.36, 8.43, 35.53], [8.75, 6.36, 35.52], [8.75, 6.36, 33.44], [8.36, 8.44, 33.44], [8.36, 8.43, 31.37], [8.75, 6.35, 31.38], [8.74, 6.35, 29.28], [8.37, 8.42, 29.3], [8.35, 8.43, 27.28], [8.77, 6.35, 27.28], [6.37, 8.02, 37.59], [5.97, 10.1, 37.68], [5.97, 10.1, 35.53], [6.37, 8.02, 35.52], [6.37, 8.02, 33.44], [5.97, 10.1, 33.44], [5.97, 10.09, 31.36], [6.37, 8.02, 31.38], [6.36, 8.03, 29.27], [5.97, 10.08, 29.29], [5.98, 10.09, 27.09], [6.4, 7.99, 27.28], [3.98, 9.68, 37.59], [3.58, 0.96, 37.68], [3.58, 0.95, 35.53], [3.98, 9.68, 35.52], [3.98, 9.68, 33.44], [3.58, 0.95, 33.44], [3.59, 0.96, 31.36], [3.98, 9.68, 31.38], [4.0, 9.69, 29.27], [3.59, 0.97, 29.29], [3.57, 0.95, 27.21], [3.97, 9.71, 27.3], [2.39, 7.19, 37.59], [1.99, 9.27, 37.68], [1.99, 9.27, 35.53], [2.39, 7.19, 35.52], [2.39, 7.19, 33.44], [1.99, 9.27, 33.44], [2.0, 9.26, 31.36], [2.39, 7.19, 31.38], [2.4, 7.2, 29.27], [1.99, 9.26, 29.29], [2.01, 9.31, 27.2], [2.4, 7.21, 27.26], [0.01, 8.85, 37.59], [9.94, 0.13, 37.68], [9.95, 0.12, 35.53], [0.0, 8.85, 35.52], [0.0, 8.85, 33.44], [9.95, 0.12, 33.44], [9.95, 0.12, 31.37], [0.01, 8.85, 31.38], [0.02, 8.85, 29.29], [9.94, 0.12, 29.32], [9.94, 0.15, 27.3], [0.0, 8.86, 27.23], [7.96, 10.51, 37.59], [7.56, 1.79, 37.68], [7.56, 1.79, 35.53], [7.96, 10.51, 35.52], [7.96, 10.51, 33.44], [7.56, 1.79, 33.44], [7.55, 1.78, 31.37], [7.96, 10.51, 31.38], [7.93, 10.51, 29.3], [7.55, 1.78, 29.29], [7.54, 1.75, 27.22], [7.98, 10.49, 27.36], [5.57, 1.37, 37.59], [5.17, 3.45, 37.68], [5.18, 3.45, 35.53], [5.57, 1.37, 35.52], [5.57, 1.37, 33.44], [5.18, 3.45, 33.44], [5.17, 3.45, 31.36], [5.57, 1.37, 31.38], [5.57, 1.34, 29.26], [5.16, 3.44, 29.3], [5.18, 3.46, 27.25], [5.56, 1.36, 27.27], [1.6, 0.54, 37.59], [1.19, 2.62, 37.68], [1.2, 2.62, 35.53], [1.6, 0.54, 35.52], [1.6, 0.54, 33.44], [1.2, 2.62, 33.44], [1.2, 2.62, 31.37], [1.6, 0.54, 31.38], [1.61, 0.54, 29.31], [1.19, 2.63, 29.31], [1.21, 2.64, 27.3], [1.57, 0.58, 27.36], [9.55, 2.2, 37.59], [9.15, 4.28, 37.68], [9.15, 4.28, 35.53], [9.55, 2.2, 35.52], [9.55, 2.2, 33.44], [9.15, 4.28, 33.44], [9.15, 4.28, 31.37], [9.55, 2.2, 31.38], [9.53, 2.21, 29.3], [9.15, 4.27, 29.31], [9.14, 4.27, 27.27], [9.53, 2.18, 27.26]], "relaxed_positions_A": [[2.79, 0.64, 7.4], [4.52, 2.5, 7.12], [3.41, 3.84, 8.41], [0.71, 1.5, 8.56], [1.79, 3.02, 9.67], [0.01, 4.85, 10.01], [2.59, 2.16, 11.9], [4.38, 0.32, 12.24], [3.36, 4.18, 13.36], [0.77, 1.23, 13.49], [1.79, 5.08, 14.61], [0.0, 3.24, 14.95], [2.59, 0.54, 16.86], [4.38, 2.38, 17.2], [3.36, 3.93, 18.32], [0.77, 1.48, 18.45], [1.79, 3.02, 19.57], [0.0, 4.86, 19.9], [2.54, 2.15, 21.81], [4.36, 0.37, 22.04], [3.33, 4.27, 23.05], [0.87, 1.22, 23.55], [2.04, 5.07, 24.59], [0.02, 3.34, 24.7], [2.79, 6.05, 7.4], [4.52, 7.9, 7.12], [3.41, 9.24, 8.41], [0.71, 6.9, 8.56], [1.79, 8.42, 9.67], [0.01, 10.25, 10.01], [2.59, 7.56, 11.9], [4.38, 5.72, 12.24], [3.36, 9.58, 13.36], [0.77, 6.63, 13.49], [1.79, 10.49, 14.61], [0.0, 8.64, 14.95], [2.59, 5.94, 16.86], [4.38, 7.79, 17.2], [3.36, 9.33, 18.32], [0.77, 6.88, 18.45], [1.79, 8.42, 19.57], [0.0, 10.26, 19.9], [2.49, 7.61, 21.85], [4.35, 5.86, 22.02], [3.38, 9.64, 23.16], [0.85, 6.62, 23.6], [2.2, 10.65, 24.68], [0.22, 8.81, 24.76], [7.96, 0.64, 7.4], [9.69, 2.5, 7.12], [8.58, 3.84, 8.41], [5.88, 1.5, 8.56], [6.96, 3.02, 9.67], [5.18, 4.85, 10.01], [7.76, 2.16, 11.9], [9.55, 0.32, 12.24], [8.53, 4.18, 13.36], [5.94, 1.23, 13.49], [6.96, 5.08, 14.61], [5.17, 3.24, 14.95], [7.76, 0.54, 16.86], [9.55, 2.38, 17.2], [8.53, 3.93, 18.32], [5.94, 1.48, 18.45], [6.96, 3.02, 19.57], [5.17, 4.86, 19.9], [7.91, 2.17, 21.79], [9.67, 0.29, 22.28], [8.46, 4.28, 23.3], [5.98, 1.26, 23.21], [6.87, 5.24, 24.55], [5.13, 3.24, 24.47], [7.96, 6.05, 7.4], [9.69, 7.9, 7.12], [8.58, 9.24, 8.41], [5.88, 6.9, 8.56], [6.96, 8.42, 9.67], [5.18, 10.25, 10.01], [7.76, 7.56, 11.9], [9.55, 5.72, 12.24], [8.53, 9.58, 13.36], [5.94, 6.63, 13.49], [6.96, 10.49, 14.61], [5.17, 8.64, 14.95], [7.76, 5.94, 16.86], [9.55, 7.79, 17.2], [8.53, 9.33, 18.32], [5.94, 6.88, 18.45], [6.96, 8.42, 19.57], [5.17, 10.26, 19.9], [7.88, 7.67, 21.84], [9.63, 5.79, 22.25], [8.51, 9.68, 23.5], [5.96, 6.71, 23.27], [7.0, 10.86, 24.68], [5.19, 8.69, 24.65], [3.17, 3.01, 37.66], [2.77, 5.09, 37.75], [2.77, 5.09, 35.59], [3.17, 3.01, 35.59], [3.17, 3.01, 33.51], [2.77, 5.09, 33.51], [2.78, 5.1, 31.41], [3.17, 3.02, 31.44], [3.17, 3.02, 29.3], [2.79, 5.11, 29.33], [2.75, 5.12, 27.13], [3.14, 3.02, 27.3], [7.15, 3.84, 37.66], [6.74, 5.92, 37.75], [6.75, 5.92, 35.59], [7.14, 3.84, 35.59], [7.14, 3.84, 33.51], [6.75, 5.92, 33.51], [6.75, 5.92, 31.4], [7.14, 3.84, 31.43], [7.13, 3.83, 29.31], [6.75, 5.91, 29.33], [6.79, 5.9, 27.15], [7.15, 3.81, 27.33], [4.76, 5.51, 37.66], [4.36, 7.58, 37.75], [4.36, 7.58, 35.59], [4.76, 5.5, 35.59], [4.76, 5.5, 33.51], [4.36, 7.58, 33.51], [4.36, 7.58, 31.42], [4.76, 5.51, 31.44], [4.76, 5.51, 29.28], [4.37, 7.59, 29.32], [4.37, 7.58, 27.18], [4.77, 5.51, 27.26], [0.78, 4.68, 37.66], [0.38, 6.75, 37.75], [0.38, 6.75, 35.59], [0.78, 4.67, 35.59], [0.78, 4.67, 33.51], [0.38, 6.75, 33.51], [0.39, 6.76, 31.41], [0.78, 4.68, 31.43], [0.8, 4.67, 29.34], [0.39, 6.78, 29.33], [0.4, 6.72, 27.27], [0.79, 4.7, 27.39], [8.74, 6.34, 37.66], [8.33, 8.41, 37.75], [8.34, 8.41, 35.59], [8.73, 6.34, 35.59], [8.74, 6.34, 33.51], [8.34, 8.41, 33.51], [8.34, 8.4, 31.41], [8.74, 6.33, 31.43], [8.73, 6.31, 29.32], [8.36, 8.39, 29.34], [8.32, 8.4, 27.32], [8.76, 6.32, 27.29], [6.35, 8.0, 37.66], [5.95, 10.08, 37.75], [5.95, 10.07, 35.59], [6.35, 8.0, 35.59], [6.35, 8.0, 33.51], [5.95, 10.08, 33.51], [5.95, 10.08, 31.42], [6.35, 7.99, 31.43], [6.33, 7.99, 29.31], [5.94, 10.06, 29.33], [5.95, 10.06, 27.08], [6.39, 7.96, 27.32], [3.96, 9.66, 37.66], [3.56, 0.93, 37.75], [3.57, 0.93, 35.59], [3.96, 9.66, 35.59], [3.96, 9.66, 33.51], [3.57, 0.93, 33.51], [3.57, 0.94, 31.41], [3.96, 9.66, 31.43], [3.98, 9.67, 29.31], [3.57, 0.95, 29.33], [3.54, 0.92, 27.13], [3.94, 9.69, 27.34], [2.37, 7.17, 37.66], [1.97, 9.25, 37.75], [1.98, 9.24, 35.59], [2.37, 7.17, 35.59], [2.37, 7.17, 33.51], [1.97, 9.24, 33.51], [1.98, 9.24, 31.41], [2.38, 7.17, 31.43], [2.4, 7.17, 29.3], [1.97, 9.23, 29.33], [2.0, 9.29, 27.23], [2.38, 7.19, 27.28], [-0.01, 8.83, 37.66], [9.92, 0.1, 37.75], [9.93, 0.1, 35.59], [-0.01, 8.83, 35.59], [-0.01, 8.83, 33.51], [9.93, 0.1, 33.51], [9.93, 0.1, 31.42], [-0.01, 8.83, 31.44], [0.0, 8.82, 29.34], [9.93, 0.08, 29.36], [9.91, 0.13, 27.35], [-0.02, 8.85, 27.24], [7.94, 10.49, 37.66], [7.54, 1.77, 37.75], [7.54, 1.76, 35.59], [7.94, 10.49, 35.59], [7.94, 10.49, 33.51], [7.54, 1.76, 33.51], [7.53, 1.76, 31.41], [7.94, 10.49, 31.43], [7.9, 10.49, 29.35], [7.52, 1.76, 29.34], [7.51, 1.69, 27.19], [7.95, 10.46, 27.39], [5.55, 1.35, 37.66], [5.15, 3.43, 37.75], [5.16, 3.43, 35.59], [5.55, 1.35, 35.59], [5.55, 1.35, 33.51], [5.16, 3.43, 33.51], [5.15, 3.43, 31.41], [5.55, 1.35, 31.44], [5.54, 1.33, 29.29], [5.14, 3.42, 29.34], [5.17, 3.45, 27.23], [5.53, 1.33, 27.31], [1.58, 0.52, 37.66], [1.18, 2.6, 37.75], [1.18, 2.59, 35.59], [1.58, 0.52, 35.59], [1.58, 0.52, 33.51], [1.18, 2.6, 33.51], [1.18, 2.6, 31.42], [1.58, 0.52, 31.43], [1.6, 0.54, 29.35], [1.16, 2.62, 29.35], [1.17, 2.62, 27.25], [1.55, 0.56, 27.4], [9.53, 2.18, 37.66], [9.13, 4.26, 37.75], [9.13, 4.26, 35.59], [9.53, 2.18, 35.59], [9.53, 2.18, 33.51], [9.13, 4.26, 33.51], [9.13, 4.26, 31.42], [9.52, 2.18, 31.44], [9.51, 2.2, 29.34], [9.14, 4.24, 29.33], [9.14, 4.24, 27.22], [9.49, 2.13, 27.35]], "largest_force_eV_per_A": 0.066}, "run_times": ["structure search with the learned potential PET-MAD and D3 (252 atoms): 417 s on 16 vCPUs (AMD EPYC).", "r²SCAN+rVV10 potentials and edges of a bulk crystal in our DFT code (12 atoms): 7 s on 16 vCPUs (AMD EPYC).", "HSE06 band edges of a bulk crystal in our DFT code (12 atoms): 13 s on 16 vCPUs (AMD EPYC).", "r²SCAN+rVV10 relaxation of a slab in our DFT code, 5 runs (96 to 252 atoms): 51 to 1,475 s each on 16 vCPUs (AMD EPYC).", "r²SCAN+rVV10 single point of a slab in our DFT code, 2 runs (252 atoms): 396 to 601 s each on 60 vCPUs (AMD EPYC, Intel Xeon).", "r²SCAN+rVV10 single point of a slab in our DFT code, 3 runs (96 to 156 atoms): 53 to 350 s each on 16 vCPUs (AMD EPYC, Intel Xeon)."]}